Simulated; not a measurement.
{"series": "Adsorption of trimethylsilyl compounds, Me3SiX, on hydroxylated α-Al₂O₃(0001), with 15.3 bridging OH per nm²", "what_changes": "the group X", "about": "These values are gathered from the members' own records, and the series may have further members that aren't given here. A pair of members is compared in the methods that have both. The methods disagree on it if two put it in opposite orders, each by more than any stated margin, and it's otherwise too close to tell if one is within that margin. Signs are counted likewise. A percentage is null where the mean size is within the margin. Agreement between methods doesn't show that they're right.", "quantities": [{"quantity": "adsorption energy, in eV", "methods_and_checks": ["Plane-wave PAW DFT, with one adsorbate in a periodic slab's cell. A learned potential proposed the poses, r²SCAN+rVV10 relaxed the best, and the other functionals took its lowest structure, which they relaxed again on metals and left as it was elsewhere, so another form may be lower in them. Each value is for the lowest structure found in which the adsorbate stays whole, counted from the clean slab and the free adsorbate, and is negative for binding. A member that reacted in every start, or in effect in its lowest structure, is missing. Reactions weren't searched for and no barrier was calculated, so a member with no remark on a lower product may be only metastable too. Members can also differ in their cell, as each one's coverage shows, and unlike surfaces in their slab's thickness and in how fully they're ended."], "members": [{"member": "SiHMe3", "note": "0.7 per nm²; no bond to the surface; its class is unchecked against measurements", "r²SCAN+rVV10": -0.43, "rev-vdW-DF2": -0.39, "RPBE-D3": -0.48, "HSE06-D3": -0.52, "ωB97M-V": -0.46}, {"member": "SiMe4", "note": "0.7 per nm²; no bond to the surface; its class is unchecked against measurements", "r²SCAN+rVV10": -0.44, "rev-vdW-DF2": -0.39, "RPBE-D3": -0.5, "HSE06-D3": -0.55, "ωB97M-V": -0.47}, {"member": "SiMe3F", "note": "0.7 per nm²; hydrogen-bonded; its class is unchecked against measurements", "r²SCAN+rVV10": -0.52, "rev-vdW-DF2": -0.46, "RPBE-D3": -0.54, "HSE06-D3": -0.6, "ωB97M-V": -0.53}, {"member": "SiMe3Cl", "note": "0.7 per nm²; hydrogen-bonded; its class is unchecked against measurements", "r²SCAN+rVV10": -0.54, "rev-vdW-DF2": -0.49, "RPBE-D3": -0.59, "HSE06-D3": -0.64, "ωB97M-V": -0.57}, {"member": "SiMe3(OH)", "note": "0.7 per nm²; hydrogen-bonded; its class is unchecked against measurements", "r²SCAN+rVV10": -0.94, "rev-vdW-DF2": -0.88, "RPBE-D3": -0.92, "HSE06-D3": -1.0, "ωB97M-V": -0.91}, {"member": "SiMe3(OMe)", "note": "0.7 per nm²; hydrogen-bonded; its class is unchecked against measurements", "r²SCAN+rVV10": -0.74, "rev-vdW-DF2": -0.66, "RPBE-D3": -0.77, "HSE06-D3": -0.8, "ωB97M-V": -0.78}, {"member": "SiMe3(OEt)", "note": "0.7 per nm²; hydrogen-bonded; its class is unchecked against measurements", "r²SCAN+rVV10": -0.82, "rev-vdW-DF2": -0.74, "RPBE-D3": -0.87, "HSE06-D3": -0.91, "ωB97M-V": -0.88}, {"member": "SiMe3(NH2)", "note": "0.7 per nm²; hydrogen-bonded; its class is unchecked against measurements", "r²SCAN+rVV10": -0.7, "rev-vdW-DF2": -0.64, "RPBE-D3": -0.74, "HSE06-D3": -0.79, "ωB97M-V": -0.71}, {"member": "SiMe3(NMe2)", "note": "0.7 per nm²; hydrogen-bonded; its class is unchecked against measurements", "r²SCAN+rVV10": -0.82, "rev-vdW-DF2": -0.74, "RPBE-D3": -0.88, "HSE06-D3": -0.9, "ωB97M-V": -0.86}, {"member": "SiMe3(NEt2)", "note": "0.7 per nm²; hydrogen-bonded; its class is unchecked against measurements", "r²SCAN+rVV10": -0.81, "rev-vdW-DF2": -0.71, "RPBE-D3": -0.88, "HSE06-D3": -0.89, "ωB97M-V": -0.88}, {"member": "SiMe3(NC4H8)", "note": "0.7 per nm²; hydrogen-bonded; its class is unchecked against measurements", "r²SCAN+rVV10": -0.89, "rev-vdW-DF2": -0.79, "RPBE-D3": -0.95, "HSE06-D3": -0.99, "ωB97M-V": -0.97}, {"member": "SiMe3(NHSiMe3)", "note": "0.7 per nm²; hydrogen-bonded; its class is unchecked against measurements", "r²SCAN+rVV10": -0.8, "rev-vdW-DF2": -0.69, "RPBE-D3": -0.9, "HSE06-D3": -0.96, "ωB97M-V": -0.86}], "agreement": {"margin": 0.05, "all methods": {"on_each_member's_sign": {"agree": 12, "disagree": 0}, "on_each_pair's_order": {"agree": 45, "disagree": 1, "too_close_to_tell": 20}}, "rev-vdW-DF2 against r²SCAN+rVV10": {"on_each_member's_sign": {"agree": 12, "disagree": 0}, "on_each_pair's_order": {"agree": 51, "disagree": 0, "too_close_to_tell": 15}, "mean_difference": 0.0725, "mean_absolute_difference_as_percent_of_the_mean_size": 10.3, "mean_absolute_difference_in_changes_between_members_as_percent_of_their_mean_size": 12.9}, "RPBE-D3 against r²SCAN+rVV10": {"on_each_member's_sign": {"agree": 12, "disagree": 0}, "on_each_pair's_order": {"agree": 50, "disagree": 0, "too_close_to_tell": 16}, "mean_difference": -0.0475, "mean_absolute_difference_as_percent_of_the_mean_size": 7.2, "mean_absolute_difference_in_changes_between_members_as_percent_of_their_mean_size": 15.6}, "HSE06-D3 against r²SCAN+rVV10": {"on_each_member's_sign": {"agree": 12, "disagree": 0}, "on_each_pair's_order": {"agree": 53, "disagree": 0, "too_close_to_tell": 13}, "mean_difference": -0.0917, "mean_absolute_difference_as_percent_of_the_mean_size": 13.0, "mean_absolute_difference_in_changes_between_members_as_percent_of_their_mean_size": 13.4}, "ωB97M-V against r²SCAN+rVV10": {"on_each_member's_sign": {"agree": 12, "disagree": 0}, "on_each_pair's_order": {"agree": 52, "disagree": 0, "too_close_to_tell": 14}, "mean_difference": -0.0358, "mean_absolute_difference_as_percent_of_the_mean_size": 5.8, "mean_absolute_difference_in_changes_between_members_as_percent_of_their_mean_size": 16.9}}}]}